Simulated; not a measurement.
{"series": "Adsorption of Cl2 on Si₀.₅Ge₀.₅(100)", "what_changes": "how the surface is ended", "about": "These values are gathered from the members' own records, and the series may have further members that aren't given here. A pair of members is compared in the methods that have both. The methods disagree on it if two put it in opposite orders, each by more than any stated margin, and it's otherwise too close to tell if one is within that margin. Signs are counted likewise. A percentage is null where the mean size is within the margin. Agreement between methods doesn't show that they're right.", "quantities": [{"quantity": "adsorption energy, in eV", "methods_and_checks": ["Plane-wave PAW DFT, with one adsorbate in a periodic slab's cell. A learned potential proposed the poses, r²SCAN+rVV10 relaxed the best, and the other functionals took its lowest structure, which they relaxed again on metals and left as it was elsewhere, so another form may be lower in them. Each value is for the lowest structure found in which the adsorbate stays whole, counted from the clean slab and the free adsorbate, and is negative for binding. A member that reacted in every start, or in effect in its lowest structure, is missing. Reactions weren't searched for and no barrier was calculated, so a member with no remark on a lower product may be only metastable too. Members can also differ in their cell, as each one's coverage shows, and unlike surfaces in their slab's thickness and in how fully they're ended."], "members": [{"member": "Si₀.₅Ge₀.₅(100)-(2×1), with one Cl on each dimer atom", "note": "0.8 per nm²; no bond to the surface; the search also met a lower product of a reaction, at -1.87 eV in r²SCAN+rVV10; its class is unchecked against measurements", "r²SCAN+rVV10": -0.21, "rev-vdW-DF2": -0.19, "RPBE-D3": -0.14, "HSE06-D3": -0.22, "ωB97M-V": -0.19}, {"member": "Si₀.₅Ge₀.₅(100)-(2×1), with one H on each dimer atom", "note": "0.8 per nm²; Cl partly bonded to the surface's H at 2.02 Å; the search also met a lower product of a reaction, at -3.45 eV in r²SCAN+rVV10; its class is unchecked against measurements", "r²SCAN+rVV10": -0.3, "rev-vdW-DF2": -0.33, "RPBE-D3": -0.27, "HSE06-D3": -0.3, "ωB97M-V": -0.12}, {"member": "Si₀.₅Ge₀.₅(100), with OH on each dimer's Si and H on its Ge, on alternate sides of the row", "note": "0.8 per nm²; hydrogen-bonded; the search also met a lower product of a reaction, at -3.79 eV in r²SCAN+rVV10; its class is unchecked against measurements", "r²SCAN+rVV10": -0.41, "rev-vdW-DF2": -0.41, "RPBE-D3": -0.35, "HSE06-D3": -0.37, "ωB97M-V": -0.31}], "agreement": {"margin": 0.05, "all methods": {"on_each_member's_sign": {"agree": 3, "disagree": 0}, "on_each_pair's_order": {"agree": 2, "disagree": 1}}, "rev-vdW-DF2 against r²SCAN+rVV10": {"on_each_member's_sign": {"agree": 3, "disagree": 0}, "on_each_pair's_order": {"agree": 3, "disagree": 0}, "mean_difference": -0.00333, "mean_absolute_difference_as_percent_of_the_mean_size": 5.4, "mean_absolute_difference_in_changes_between_members_as_percent_of_their_mean_size": 25.0}, "RPBE-D3 against r²SCAN+rVV10": {"on_each_member's_sign": {"agree": 3, "disagree": 0}, "on_each_pair's_order": {"agree": 3, "disagree": 0}, "mean_difference": 0.0533, "mean_absolute_difference_as_percent_of_the_mean_size": 17.4, "mean_absolute_difference_in_changes_between_members_as_percent_of_their_mean_size": 20.0}, "HSE06-D3 against r²SCAN+rVV10": {"on_each_member's_sign": {"agree": 3, "disagree": 0}, "on_each_pair's_order": {"agree": 3, "disagree": 0}, "mean_difference": 0.01, "mean_absolute_difference_as_percent_of_the_mean_size": 5.4, "mean_absolute_difference_in_changes_between_members_as_percent_of_their_mean_size": 25.0}, "ωB97M-V against r²SCAN+rVV10": {"on_each_member's_sign": {"agree": 3, "disagree": 0}, "on_each_pair's_order": {"agree": 2, "disagree": 1}, "mean_difference": 0.1, "mean_absolute_difference_as_percent_of_the_mean_size": 32.6, "mean_absolute_difference_in_changes_between_members_as_percent_of_their_mean_size": 80.0}}}]}